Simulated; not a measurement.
{"formula": "Y2Pt3", "space_group": "C2/m", "property": "plasma frequency and Fermi velocity", "method": {"name": "r²SCAN", "program": "The DFT code and BoltzTraP2 26.3.1", "known_error": "In our tests on 28 metals, its plasma frequencies missed the measured ones by 13% in the median and were mostly too high, most of all in the magnets Fe and FeSn, at 1.7 and 2.6 times the measured."}, "notes": ["BoltzTraP2 interpolated the bands from 854 irreducible k-points. The sums over the Fermi surface are at 300 K, without spin–orbit coupling. The plasma frequency is Drude's, unscreened. All electrons are taken to have one mean free path λ, which isn't calculated. Correlations that make electrons heavier are left out."], "caution": "The crystal's structure or ground state is in some doubt; see the notes after the results.", "values": {"plasma_frequency_eV": 3.63, "rms_fermi_velocity_1e5_m_per_s": 4.49, "resistivity_times_mean_free_path_1e-16_ohm_m2": 18.1, "lowest_plasma_frequency_eV": 3.17, "highest_plasma_frequency_eV": 3.96, "resistivity_times_mean_free_path_along_best_axis_1e-16_ohm_m2": 16.3, "resistivity_times_mean_free_path_along_worst_axis_1e-16_ohm_m2": 21.4}, "structure": {"cell": {"a": 16.795, "b": 4.385, "c": 5.604, "beta": 98.72}, "sites": [["Y", "4i", 0.1699, 0, 0.3259], ["Y", "4i", 0.3898, 0, 0.2024], ["Pt", "2a", 0, 0, 0], ["Pt", "2c", 0, 0, 0.5], ["Pt", "4i", 0.2322, 0, 0.8401], ["Pt", "4i", 0.4411, 0, 0.7254]], "relaxed_in": "r²SCAN", "starting_structure": "a guess, made by putting other elements into another crystal's structure, and relaxing or resizing it with learned potentials"}, "ground_state": {"method": "r²SCAN", "program": "dft", "energy_above_hull_meV_per_atom": 4, "magnetic_order": "none"}, "notes_on_the_results": {"notes": ["The plasma frequency is 3.96 eV along b, 3.70 at 25° from [10−1] and 3.17 at 29° from [101], with a root mean square of 3.63. On their own k-mesh, these sums have 0.51 states per eV and atom at the Fermi level.", "The resistivity times λ is 16.3 × 10⁻¹⁶ Ω m² along b, 17.5 at 19° from [10−1] and 21.4 at 34° from [101], with a harmonic mean of 18.1.", "The remaining notes are on the crystal's structure and ground state.", "Learned potentials relaxed some other structures of this formula and put them higher, and DFT didn't calculate them, so one may still be lower."]}, "run_times": {"this_property": ["r²SCAN single point with band energies, 5 runs (10 atoms, 240 k-points): from 7 s (bands at 112 k-points) to 38 s (bands at 854 k-points) on 16 vCPUs (AMD EPYC), summing to 1.7 min.", "BoltzTraP2, band interpolation and Boltzmann transport, 3 runs (10 atoms, 5 bands): from 3 s (262 irreducible k-points) to 5 s (854 irreducible k-points) on 4 vCPUs (AMD EPYC), summing to 12 s.", "Together these used 28 vCPU-minutes."]}}